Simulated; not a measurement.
{"material": "Pnnm In₄Se₃(010) on Pc Ag₂ZnSiS₄(010)", "family": "junctions of semiconductors and insulators", "design": {"substrate": "Ag2ZnSiS4", "film": "In4Se3", "fit": 1}, "method": "One abrupt interface between two stoichiometric slabs in vacuum, at 0 K, with the film strained to the substrate. Indices are on the axes of each space group's standard setting. Each crystal was relaxed beforehand in r²SCAN+rVV10 in VASP. The learned potential PET-MAD ranked its faces and endings, and with D3 chose the arrangement, and but for magnetic metals and some other magnets set the film's thinning and inner displacements and each slab's far face, which DFT holds as they are. r²SCAN+rVV10 in our DFT code (PAW, 480 eV, dipole correction) relaxed up to 6 Å on each side of the interface, and the same atoms of each slab alone, for up to three pairs of endings. The values are those of the pair with the highest work of separation less the cost of its two cuts, which is the potential's less what the bare slabs gain in DFT. Band edges are those of the unstrained bulk crystals in HSE06, plus any spin–orbit shift from r²SCAN in VASP, lined up by the atoms' potentials in each slab's middle, and followed to the interface along any field there.", "check_against_measurements": {"summary": "The valence offsets were compared with published measurements on 103 pairs, whatever face was measured, and the conduction offsets on 40, many of them derived from measured gaps. They were 0.91 and 0.93 eV off (root mean square). Half of the valence offsets were within 0.38 eV, but 19 missed by over 1 eV, and the worst by 3.9 eV. Sorted afterwards, those with a face that is said to be made neutral by a partly filled plane, or with a warning of a field, did no better than predicting no change, and those with a gap of over 6 eV were about 1.2 eV off. The work and the dipole are unchecked. About a fifth of the library was added after this comparison: most of its magnets, ordered alloys and semimetals, every crystal of over 24 atoms, and those with Pr, Nd or a noble gas.", "properties": {"valence offset": {"bar": "missed, with a mean error in a change of 0.92 eV, against a bar of 0.35 and 1.76 for predicting no change", "least_change_taken_as_resolved": "0.95 eV"}, "conduction offset": {"bar": "missed, with a mean error in a change of 0.70 eV, against a bar of 0.35 and 1.42 for predicting no change", "least_change_taken_as_resolved": "0.95 eV"}}}, "warnings": ["Only those faces of In₄Se₃ that have small cells were tried, so it may have one of lower energy.", "Nothing tests how far the two crystals would react in time, or whether this interface could be grown. Other faces, endings or oxygen contents can give very different values."], "substrate": {"formula": "Ag2ZnSiS4", "space_group": "Pc", "lattice_lengths_A": [6.402, 6.529, 10.095], "face": "(010)", "cells_in_the_ending": 1, "outer_planes_before_relaxing": "AgZnS₂, SiS at 1.0 Å, AgS at 1.3 Å", "on_the_relaxed_bare_face": "each element's outermost atom lies at a depth of 0.0 Å for S, 0.9 Å for Ag, 1.1 Å for Zn and 1.1 Å for Si", "hse06_gap_eV": 2.98, "r2scan_rvv10_gap_without_spin_orbit_coupling_eV": 2.24, "spin_orbit_coupling_included": true, "bare_ionisation_energy_eV": 6.68, "bare_electron_affinity_eV": 3.7}, "film": {"formula": "In4Se3", "space_group": "Pnnm", "lattice_lengths_A": [12.372, 15.444, 4.085], "face": "(010)", "cells_in_the_ending": 1, "outer_planes_before_relaxing": "InSe, In at 1.7 Å, Se at 2.6 Å", "on_the_relaxed_bare_face": "each element's outermost atom lies at a depth of 0.0 Å for Se and 0.4 Å for In", "note": "The lattice lengths are the unstrained crystal's, and the bare levels the strained film's.", "hse06_gap_eV": 0.62, "r2scan_rvv10_gap_without_spin_orbit_coupling_eV": 0.45, "spin_orbit_coupling_included": true, "bare_ionisation_energy_eV": 4.92, "bare_electron_affinity_eV": 4.29}, "fit": "2 cells of In₄Se₃(010) on 2 of Ag₂ZnSiS₄(010), with [001] along [101], in 100.6 Å² and 180 atoms; the film is strained by +3.5% and −3.9% in the plane and +0.8% along its normal", "values": {"valence_offset_eV": 1.32, "conduction_offset_eV": -1.04, "work_of_separation_J_per_m2": 0.27, "shortest_distance_across_A": 2.56, "interface_dipole_eV": -0.45, "alignment": "straddling (type I), with the lower conduction edge in In₄Se₃ and the higher valence edge in In₄Se₃"}, "standard_errors": {}, "definitions": {"valence_offset_eV": "The film's valence edge less the substrate's.", "conduction_offset_eV": "The film's conduction edge less the substrate's.", "work_of_separation_J_per_m2": "The energy to part the interface into two relaxed slabs, with the film still strained.", "shortest_distance_across_A": "The shortest distance between an atom of the substrate and one of the film.", "interface_dipole_eV": "How far joining raises the film's levels against the substrate's, from where a common vacuum level puts them."}, "search": ["the learned potential PET-MAD, with D3's dispersion, relaxed 32 placings, and has a work of separation of 0.27 J/m² for this one", "Ag₂ZnSiS₄ ends, before relaxing and in one cell of its face, in AgZnS₂, SiS at 1.0 Å, AgS at 1.3 Å", "In₄Se₃ ends, before relaxing and in one cell of its face, in InSe, In at 1.7 Å, Se at 2.6 Å"], "other_endings": [], "bonding": "shortest distance across 2.56 Å (Se–Zn, the film's atom first); contacts within 1.17 times their covalent radii and 0.7 Å of both atoms' shortest: Se–Zn 1.0 per nm² at 2.56 Å, Se–Ag 1.0 per nm² at 2.77 Å", "structure": {"cell_A": [[-0.065, 7.858, 0.0], [-12.804, 0.0, 0.0], [0.0, 0.0, 60.48]], "symbols": "S Ag S Zn S Si Ag S S Ag Si S Zn S Ag S S Ag S Zn S Si Ag S S Ag Si S Zn S Ag S S Ag S Zn S Si Ag S S Ag Si S Zn S Ag S S Ag S Zn S Si Ag S S Ag Si S Zn S Ag S S Ag S Zn S Si Ag S S Ag Si S Zn S Ag S S Ag S Zn S Si Ag S S Ag Si S Zn S Ag S In Se In Se In In Se Se In In Se In Se In In Se In Se In In Se Se In In Se In Se In In Se In Se In In Se Se In In Se In Se In In Se In Se In In Se Se In In Se In Se In In Se In Se In In Se Se In In Se In Se In In Se In Se In In Se Se In In Se In Se In", "substrate_atoms": 96, "positions_from_the_learned_potential_A": [[-2.71, 6.22, 7.6], [-0.47, 5.83, 8.48], [-2.36, 1.84, 7.92], [-0.25, 1.88, 8.66], [-5.32, 0.06, 8.53], [-3.16, 0.03, 8.74], [-3.05, 4.12, 8.95], [-5.66, 3.83, 9.3], [-2.61, 7.84, 10.82], [-6.47, 7.83, 10.88], [-6.39, 3.99, 11.3], [-2.12, 4.07, 11.37], [-3.21, 5.99, 12.08], [-5.55, 5.76, 12.13], [-3.32, 1.98, 12.14], [-5.81, 2.17, 12.27], [-2.62, 6.13, 14.35], [-0.14, 5.9, 14.48], [-2.35, 1.79, 14.5], [-0.02, 2.03, 14.52], [-5.31, 0.14, 15.27], [-3.19, 0.04, 15.37], [-3.23, 3.93, 15.58], [-5.75, 3.87, 15.75], [-2.59, 7.8, 17.4], [-6.47, 7.86, 17.57], [-6.42, 3.97, 17.77], [-2.14, 4.07, 17.87], [-3.26, 5.96, 18.63], [-5.58, 5.72, 18.64], [-3.31, 1.98, 18.66], [-5.79, 2.2, 18.8], [-2.64, 6.14, 20.89], [-0.13, 5.98, 20.99], [-2.31, 1.86, 21.02], [-12.75, 2.07, 21.09], [-5.29, 0.19, 21.84], [-3.15, 0.1, 21.85], [-3.13, 3.94, 22.32], [-5.69, 3.92, 22.18], [-2.44, 7.81, 23.85], [-6.38, 0.48, 24.17], [-6.47, 4.1, 24.16], [-2.15, 4.07, 24.74], [-3.45, 5.86, 24.39], [-5.65, 5.94, 24.94], [-3.58, 1.93, 24.64], [-5.79, 2.57, 25.47], [-9.11, 6.22, 7.6], [-6.87, 5.83, 8.48], [-8.76, 1.84, 7.92], [-6.65, 1.88, 8.66], [-11.72, 0.06, 8.53], [-9.57, 0.03, 8.74], [-9.45, 4.12, 8.95], [-12.06, 3.83, 9.3], [-9.02, 7.84, 10.82], [-12.87, 7.83, 10.88], [-12.8, 3.99, 11.3], [-8.52, 4.07, 11.37], [-9.61, 5.99, 12.08], [-11.95, 5.76, 12.13], [-9.72, 1.98, 12.14], [-12.21, 2.17, 12.27], [-9.03, 6.13, 14.35], [-6.54, 5.9, 14.48], [-8.75, 1.79, 14.5], [-6.43, 2.03, 14.52], [-11.71, 0.14, 15.27], [-9.59, 0.04, 15.37], [-9.64, 3.93, 15.58], [-12.16, 3.87, 15.75], [-8.99, 7.8, 17.4], [-12.87, 7.86, 17.57], [-12.82, 3.97, 17.77], [-8.54, 4.07, 17.87], [-9.66, 5.96, 18.63], [-11.98, 5.72, 18.64], [-9.71, 1.98, 18.66], [-12.19, 2.2, 18.8], [-9.03, 6.11, 20.86], [-6.55, 5.99, 20.99], [-8.73, 1.74, 21.04], [-6.42, 2.04, 21.03], [-11.7, 0.16, 21.87], [-9.64, 7.86, 21.94], [-9.82, 3.89, 21.89], [-12.29, 3.95, 22.37], [-8.93, 7.68, 23.95], [-12.5, 0.28, 24.33], [-12.77, 4.04, 24.48], [-8.58, 3.96, 24.14], [-9.71, 5.73, 25.1], [-11.99, 5.83, 25.32], [-9.91, 1.89, 25.0], [-12.25, 2.38, 25.64], [-12.49, 3.11, 52.52], [-2.56, 3.09, 52.88], [-2.85, 5.05, 51.19], [-0.26, 5.07, 50.19], [-4.22, 5.05, 48.78], [-0.13, 3.11, 48.32], [-9.1, 5.08, 48.44], [-2.74, 3.1, 47.55], [-6.68, 5.08, 47.36], [-10.37, 3.11, 47.12], [-6.57, 3.11, 45.55], [-3.19, 5.0, 45.16], [-0.2, 5.07, 45.15], [-9.15, 3.13, 44.63], [-0.03, 3.11, 43.42], [-9.02, 5.1, 42.9], [-6.04, 5.18, 42.88], [-2.61, 3.13, 42.49], [-11.32, 3.11, 41.09], [-2.56, 5.09, 40.69], [-6.42, 3.1, 40.47], [-12.83, 5.07, 39.79], [-8.95, 3.14, 39.57], [-4.94, 5.06, 39.16], [-9.04, 5.1, 37.76], [-12.42, 3.22, 37.38], [-2.61, 3.14, 37.36], [-6.46, 5.08, 36.83], [-2.76, 5.1, 35.63], [-6.59, 3.11, 35.1], [-9.57, 3.03, 35.09], [-0.18, 5.08, 34.71], [-4.0, 5.05, 33.15], [-0.27, 3.11, 32.89], [-9.19, 5.04, 32.73], [-2.69, 3.11, 31.83], [-6.57, 4.97, 31.97], [-10.61, 3.12, 31.43], [-6.65, 3.04, 30.07], [-9.18, 3.16, 29.02], [-8.64, 5.19, 27.41], [-5.43, 4.99, 27.81], [-12.52, 7.04, 52.52], [-2.59, 7.02, 52.88], [-2.82, 1.12, 51.19], [-0.23, 1.14, 50.19], [-4.19, 1.12, 48.78], [-0.16, 7.04, 48.32], [-9.07, 1.16, 48.44], [-2.77, 7.02, 47.55], [-6.65, 1.15, 47.36], [-10.4, 7.04, 47.12], [-6.6, 7.04, 45.55], [-3.16, 1.07, 45.16], [-0.17, 1.14, 45.15], [-9.18, 7.06, 44.63], [-0.07, 7.04, 43.42], [-8.98, 1.17, 42.9], [-6.01, 1.25, 42.88], [-2.65, 7.06, 42.49], [-11.36, 7.04, 41.09], [-2.53, 1.17, 40.69], [-6.45, 7.03, 40.47], [-12.8, 1.14, 39.79], [-8.98, 7.07, 39.57], [-4.91, 1.13, 39.16], [-9.0, 1.17, 37.76], [-12.45, 7.15, 37.38], [-2.64, 7.06, 37.36], [-6.42, 1.15, 36.83], [-2.73, 1.17, 35.63], [-6.62, 7.04, 35.1], [-9.6, 6.96, 35.09], [-0.15, 1.15, 34.71], [-3.98, 1.16, 33.16], [-0.34, 7.04, 32.91], [-9.17, 1.15, 32.7], [-2.75, 7.05, 31.83], [-6.54, 1.13, 31.97], [-10.67, 7.01, 31.5], [-6.71, 6.98, 30.22], [-9.22, 7.04, 29.14], [-8.81, 1.13, 27.45], [-5.92, 0.87, 27.82]], "relaxed_positions_A": [[-2.71, 6.22, 7.6], [-0.47, 5.83, 8.48], [-2.36, 1.84, 7.92], [-0.25, 1.88, 8.66], [-5.32, 0.06, 8.53], [-3.16, 0.03, 8.74], [-3.05, 4.12, 8.95], [-5.66, 3.83, 9.3], [-2.61, 7.84, 10.82], [-6.47, 7.83, 10.88], [-6.39, 3.99, 11.3], [-2.12, 4.07, 11.37], [-3.21, 5.99, 12.08], [-5.55, 5.76, 12.13], [-3.32, 1.98, 12.14], [-5.81, 2.17, 12.27], [-2.62, 6.13, 14.35], [-0.14, 5.9, 14.48], [-2.35, 1.79, 14.5], [-0.02, 2.03, 14.52], [-5.31, 0.14, 15.27], [-3.19, 0.04, 15.37], [-3.23, 3.93, 15.58], [-5.75, 3.87, 15.75], [-2.59, 7.8, 17.4], [-6.47, 7.86, 17.57], [-6.42, 3.97, 17.77], [-2.14, 4.07, 17.87], [-3.26, 5.96, 18.63], [-5.58, 5.72, 18.64], [-3.31, 1.98, 18.66], [-5.79, 2.2, 18.8], [-2.64, 6.14, 20.88], [-0.14, 5.96, 21.01], [-2.33, 1.86, 21.02], [-12.77, 2.05, 21.09], [-5.29, 0.18, 21.85], [-3.15, 0.1, 21.86], [-3.13, 3.94, 22.31], [-5.69, 3.92, 22.19], [-2.44, 7.8, 23.86], [-6.39, 0.44, 24.22], [-6.47, 4.08, 24.17], [-2.14, 4.06, 24.71], [-3.47, 5.85, 24.4], [-5.67, 5.92, 24.97], [-3.55, 1.94, 24.66], [-5.78, 2.54, 25.48], [-9.11, 6.22, 7.6], [-6.87, 5.83, 8.48], [-8.76, 1.84, 7.92], [-6.65, 1.88, 8.66], [-11.72, 0.06, 8.53], [-9.57, 0.03, 8.74], [-9.45, 4.12, 8.95], [-12.06, 3.83, 9.3], [-9.02, 7.84, 10.82], [-12.87, 7.83, 10.88], [-12.8, 3.99, 11.3], [-8.52, 4.07, 11.37], [-9.61, 5.99, 12.08], [-11.95, 5.76, 12.13], [-9.72, 1.98, 12.14], [-12.21, 2.17, 12.27], [-9.03, 6.13, 14.35], [-6.54, 5.9, 14.48], [-8.75, 1.79, 14.5], [-6.43, 2.03, 14.52], [-11.71, 0.14, 15.27], [-9.59, 0.04, 15.37], [-9.64, 3.93, 15.58], [-12.16, 3.87, 15.75], [-8.99, 7.8, 17.4], [-12.87, 7.86, 17.57], [-12.82, 3.97, 17.77], [-8.54, 4.07, 17.87], [-9.66, 5.96, 18.63], [-11.98, 5.72, 18.64], [-9.71, 1.98, 18.66], [-12.19, 2.2, 18.8], [-9.02, 6.11, 20.86], [-6.54, 5.99, 21.0], [-8.74, 1.74, 21.04], [-6.42, 2.04, 21.05], [-11.71, 0.15, 21.87], [-9.64, 7.85, 21.94], [-9.8, 3.9, 21.89], [-12.27, 3.93, 22.35], [-8.95, 7.68, 23.96], [-12.5, 0.19, 24.33], [-12.76, 4.0, 24.46], [-8.58, 3.94, 24.13], [-9.68, 5.7, 25.14], [-11.97, 5.78, 25.33], [-9.88, 1.9, 25.03], [-12.25, 2.32, 25.61], [-12.55, 3.1, 52.53], [-2.62, 3.08, 52.89], [-2.91, 5.04, 51.2], [-0.32, 5.06, 50.2], [-4.28, 5.04, 48.79], [-0.19, 3.1, 48.33], [-9.16, 5.07, 48.45], [-2.8, 3.08, 47.56], [-6.75, 5.07, 47.37], [-10.43, 3.1, 47.13], [-6.63, 3.1, 45.56], [-3.25, 4.99, 45.17], [-0.26, 5.06, 45.16], [-9.21, 3.12, 44.64], [-0.1, 3.1, 43.44], [-9.08, 5.09, 42.91], [-6.1, 5.17, 42.89], [-2.68, 3.12, 42.5], [-11.39, 3.1, 41.1], [-2.62, 5.08, 40.7], [-6.48, 3.09, 40.48], [-12.9, 5.06, 39.8], [-9.01, 3.13, 39.58], [-5.0, 5.05, 39.17], [-9.1, 5.09, 37.77], [-12.48, 3.21, 37.39], [-2.67, 3.13, 37.37], [-6.52, 5.07, 36.84], [-2.82, 5.09, 35.64], [-6.65, 3.1, 35.11], [-9.63, 3.02, 35.1], [-0.24, 5.07, 34.72], [-4.0, 5.05, 33.13], [-0.3, 3.1, 32.9], [-9.18, 5.04, 32.73], [-2.69, 3.1, 31.78], [-6.57, 4.98, 31.98], [-10.64, 3.13, 31.42], [-6.61, 3.06, 30.06], [-9.15, 3.16, 29.03], [-8.59, 5.22, 27.4], [-5.5, 5.04, 27.87], [-12.58, 7.03, 52.53], [-2.65, 7.0, 52.89], [-2.88, 1.11, 51.2], [-0.29, 1.13, 50.2], [-4.25, 1.11, 48.79], [-0.23, 7.03, 48.33], [-9.13, 1.14, 48.45], [-2.83, 7.01, 47.56], [-6.71, 1.14, 47.37], [-10.46, 7.03, 47.13], [-6.66, 7.03, 45.56], [-3.22, 1.06, 45.17], [-0.23, 1.13, 45.16], [-9.24, 7.05, 44.64], [-0.13, 7.03, 43.44], [-9.05, 1.16, 42.91], [-6.07, 1.24, 42.89], [-2.71, 7.05, 42.5], [-11.42, 7.03, 41.1], [-2.59, 1.16, 40.7], [-6.51, 7.02, 40.48], [-12.86, 1.13, 39.8], [-9.04, 7.05, 39.58], [-4.97, 1.12, 39.17], [-9.07, 1.16, 37.77], [-12.52, 7.14, 37.39], [-2.7, 7.05, 37.37], [-6.49, 1.14, 36.84], [-2.79, 1.16, 35.64], [-6.69, 7.03, 35.11], [-9.67, 6.95, 35.1], [-0.21, 1.14, 34.72], [-3.99, 1.15, 33.13], [-0.38, 7.03, 32.92], [-9.19, 1.16, 32.69], [-2.77, 7.04, 31.79], [-6.56, 1.14, 31.98], [-10.7, 7.0, 31.52], [-6.72, 6.99, 30.23], [-9.23, 7.06, 29.16], [-8.74, 1.14, 27.45], [-5.85, 0.83, 27.84]], "largest_force_eV_per_A": 0.024}, "run_times": ["structure search with the learned potential PET-MAD and D3 (180 atoms): 345 s on 16 vCPUs (AMD EPYC).", "r²SCAN+rVV10 potentials and edges of a bulk crystal in our DFT code, 2 runs (16 to 28 atoms): 11 to 14 s each on 16 vCPUs (AMD EPYC).", "HSE06 band edges of a bulk crystal in our DFT code (16 atoms): 9 s on 16 vCPUs (AMD EPYC).", "HSE06 band edges of a bulk crystal in our DFT code (28 atoms): 13 s on 60 vCPUs (AMD EPYC).", "r²SCAN+rVV10 relaxation of a slab in our DFT code, 3 runs (84 to 180 atoms): 157 to 1,618 s each on 16 vCPUs (Intel Xeon).", "r²SCAN+rVV10 single point of a slab in our DFT code, 3 runs (84 to 180 atoms): 73 to 413 s each on 16 vCPUs (Intel Xeon)."]}